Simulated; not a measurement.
{"series": "Adsorption of compounds of Ru on Si(100)-(2×1), with one H on each dimer atom", "what_changes": "the ligands", "about": "These values are gathered from the members' own records, and the series may have further members that aren't given here. A pair of members is compared in the methods that have both. The methods disagree on it if two put it in opposite orders, each by more than any stated margin, and it's otherwise too close to tell if one is within that margin. Signs are counted likewise. A percentage is null where the mean size is within the margin. Agreement between methods doesn't show that they're right.", "quantities": [{"quantity": "adsorption energy, in eV", "methods_and_checks": ["Plane-wave PAW DFT, with one adsorbate in a periodic slab's cell. A learned potential proposed the poses, r²SCAN+rVV10 relaxed the best, and the other functionals took its lowest structure, which they relaxed again on metals and left as it was elsewhere, so another form may be lower in them. Each value is for the lowest structure found in which the adsorbate stays whole, counted from the clean slab and the free adsorbate, and is negative for binding. A member that reacted in every start, or in effect in its lowest structure, is missing. Reactions weren't searched for and no barrier was calculated, so a member with no remark on a lower product may be only metastable too. Members can also differ in their cell, as each one's coverage shows, and unlike surfaces in their slab's thickness and in how fully they're ended."], "members": [{"member": "RuO4", "note": "0.8 per nm²; O bonded to the surface's Si at 1.69 Å, with 1 Si–Si bond of the slab opened, in effect an addition, in which a Si–Si bond has opened and an H of the slab has moved to another atom; the search also met a lower product of a reaction, at -7.09 eV in r²SCAN+rVV10; its class is unchecked against measurements; its own record has a doubt", "r²SCAN+rVV10": -3.32, "rev-vdW-DF2": -2.94, "RPBE-D3": -2.7, "HSE06-D3": -4.07}, {"member": "RuCp2", "note": "0.8 per nm²; no bond to the surface; its class is unchecked against measurements", "r²SCAN+rVV10": -0.53, "rev-vdW-DF2": -0.51, "RPBE-D3": -0.5, "HSE06-D3": -0.65, "ωB97M-V": -0.64}, {"member": "Ru(chd)(CO)3", "note": "0.8 per nm²; no bond to the surface; its class is unchecked against measurements", "r²SCAN+rVV10": -0.48, "rev-vdW-DF2": -0.46, "RPBE-D3": -0.46, "HSE06-D3": -0.6, "ωB97M-V": -0.58}, {"member": "RuCpEt(CO)2", "note": "0.8 per nm²; no bond to the surface; its class is unchecked against measurements", "r²SCAN+rVV10": -0.52, "rev-vdW-DF2": -0.49, "RPBE-D3": -0.47, "HSE06-D3": -0.64, "ωB97M-V": -0.63}, {"member": "Ru(dmbd)(CO)3", "note": "0.8 per nm²; no bond to the surface; its class is unchecked against measurements", "r²SCAN+rVV10": -0.55, "rev-vdW-DF2": -0.52, "RPBE-D3": -0.5, "HSE06-D3": -0.68, "ωB97M-V": -0.68}, {"member": "Ru(C6H6)(chd)", "note": "0.8 per nm²; no bond to the surface; its class is unchecked against measurements", "r²SCAN+rVV10": -0.58, "rev-vdW-DF2": -0.55, "RPBE-D3": -0.55, "HSE06-D3": -0.71, "ωB97M-V": -0.71}, {"member": "Ru(EtCp)(dmpd)", "note": "0.8 per nm²; no bond to the surface; without the slab its periodic images attract it by 0.06 eV in r²SCAN+rVV10; its class is unchecked against measurements", "r²SCAN+rVV10": -0.62, "rev-vdW-DF2": -0.64, "RPBE-D3": -0.62, "HSE06-D3": -0.8, "ωB97M-V": -0.76}], "agreement": {"margin": 0.05, "all methods": {"on_each_member's_sign": {"agree": 7, "disagree": 0}, "on_each_pair's_order": {"agree": 12, "disagree": 0, "too_close_to_tell": 9}}, "rev-vdW-DF2 against r²SCAN+rVV10": {"on_each_member's_sign": {"agree": 7, "disagree": 0}, "on_each_pair's_order": {"agree": 13, "disagree": 0, "too_close_to_tell": 8}, "mean_difference": 0.07, "mean_absolute_difference_as_percent_of_the_mean_size": 8.0, "mean_absolute_difference_in_changes_between_members_as_percent_of_their_mean_size": 14.0}, "RPBE-D3 against r²SCAN+rVV10": {"on_each_member's_sign": {"agree": 7, "disagree": 0}, "on_each_pair's_order": {"agree": 12, "disagree": 0, "too_close_to_tell": 9}, "mean_difference": 0.114, "mean_absolute_difference_as_percent_of_the_mean_size": 12.1, "mean_absolute_difference_in_changes_between_members_as_percent_of_their_mean_size": 22.1}, "HSE06-D3 against r²SCAN+rVV10": {"on_each_member's_sign": {"agree": 7, "disagree": 0}, "on_each_pair's_order": {"agree": 13, "disagree": 0, "too_close_to_tell": 8}, "mean_difference": -0.221, "mean_absolute_difference_as_percent_of_the_mean_size": 23.5, "mean_absolute_difference_in_changes_between_members_as_percent_of_their_mean_size": 23.0}, "ωB97M-V against r²SCAN+rVV10": {"on_each_member's_sign": {"agree": 6, "disagree": 0}, "on_each_pair's_order": {"agree": 7, "disagree": 0, "too_close_to_tell": 8}, "mean_difference": -0.12, "mean_absolute_difference_as_percent_of_the_mean_size": 22.0, "mean_absolute_difference_in_changes_between_members_as_percent_of_their_mean_size": 31.1}}}]}